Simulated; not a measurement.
{"formula": "RaRhF5", "space_group": "Immm", "property": "electric field gradients and quadrupole couplings", "method": {"name": "r²SCAN", "program": "dft", "known_error": "In our tests on 74 crystals, 83 quadrupole couplings of various elements lay typically 10% from the measured ones, and within 25% four times in five, though small ones can be far off."}, "notes": ["The gradients are for atoms at rest. Vzz is the tensor's principal value of largest size. A site's number counts its element's sites in the structure's order.", "We haven't compared a gradient at Ra with measurement, so the known error doesn't cover it.", "The values leave out spin–orbit coupling.", "The remaining notes are on the crystal's structure and ground state.", "Nearly all the compounds of Ra from which the hull is built are copies of like elements' compounds, so a missing competing phase is likelier than usual."], "caution": "Some of these results are doubtful; see the notes after them.", "structure": {"cell": {"a": 4.137, "b": 6.049, "c": 8.399}, "sites": [["Ra", "2a", 0, 0, 0], ["Rh", "2c", 0.5, 0.5, 0], ["F", "2d", 0.5, 0, 0.5], ["F", "8l", 0, 0.2471, 0.3485]], "relaxed_in": "r²SCAN", "starting_structure": "a guess, made by putting other elements into another crystal's structure, with its cell estimated from like compounds, by learned potentials and a fit to DFT's volumes"}, "values": {"sites": {"Ra": {"Vzz_1e21_V_per_m2": -11.5, "asymmetry": 0.88}, "Rh": {"Vzz_1e21_V_per_m2": 16.3, "asymmetry": 0.81}, "F1": {"Vzz_1e21_V_per_m2": 21.8, "asymmetry": 0.17, "Vzz_axis": "along a (towards a neighbouring Rh)"}, "F2": {"Vzz_1e21_V_per_m2": 15.2, "asymmetry": 0.1, "Vzz_axis": "towards a neighbouring Rh"}}}, "ground_state": {"method": "r²SCAN", "program": "dft", "energy_above_hull_meV_per_atom": 18, "magnetic_order": "none"}, "notes_on_the_results": {"notes": ["By Löwdin's projections, F1's p orbital along the axis of Vzz holds 1.67 electrons, and the two across it 1.96 each on average; F2's p orbital along the axis of Vzz holds 1.71 electrons, and the two across it 1.93 each on average. These counts move charge from anions to cations, so they compare only between sites with like neighbours, and to about 0.03 electron. In our tests such counts followed large changes of a gradient, but not always those of about 10%.", "Where the asymmetry is near 1, Vzz's sign and axis say little.", "The remaining notes are on the crystal's structure and ground state.", "The crystal's relaxation began in space group C2/c with 14 atoms in the primitive cell, and ended within 0.03 Å of the higher symmetry of space group Immm.", "In r²SCAN, a gap as narrow as this crystal's is often half the real one, or less."]}, "run_times": {"this_property": ["r²SCAN single point with electric field gradients (7 atoms, 360 k-points): 21 s on 4 vCPUs (Intel Xeon).", "r²SCAN single point (7 atoms, 360 k-points): 21 s on 4 vCPUs (Intel Xeon).", "Together these used 2.8 vCPU-minutes."]}}